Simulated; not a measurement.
{"formula": "Ag3GeP7", "space_group": "P2_1/m", "property": "phonon spectrum", "method": {"name": "harmonic phonons by finite displacements in r²SCAN", "program": "The DFT code for the forces and phonopy 4.13 for the interpolation, with our own scripts for the force constants and sums", "known_error": "In our tests of r²SCAN on insulators without moments, the highest optical frequency at Γ, without any longitudinal shift, was typically 1.3% from the measured one (91 crystals) and the entropy at 298 K 1.2% (62), with nine in ten within about 6 and 4%, but one soft polar mode was 30% too low."}, "notes": ["The force constants are from frozen waves at 8 distinct wavevectors, on a superlattice that is at least 12 Å across.", "The LO–TO splitting is from Born charges and ε∞ found by perturbation theory with r²SCAN.", "The sums over the modes are given whether or not the crystal survives to each temperature, and leave out anharmonicity and thermal expansion.", "An instability between the calculated wavevectors could be missed, as could a weak one to a uniform strain.", "The Debye temperature is that of a Debye spectrum with the same mean frequency, and can lie far from the usual one, which rests on the sound waves.", "The dispersion's lines are in the reciprocal axes of the conventional cell, and run from Γ up to the wave that doubles the primitive cell. A point with * is interpolated, which is least sure for the lowest branches, and can make a real mode imaginary. At ζ = 0 the longitudinal modes have their shift for that direction.", "Wavevectors q are in the reciprocal axes of the conventional cell."], "caution": "The crystal's structure or ground state is in some doubt; see the notes after the results.", "structure": {"cell": {"a": 6.26, "b": 11.015, "c": 6.412, "beta": 107.21}, "sites": [["Ag", "2e", 0.0788, 0.25, 0.3205], ["Ag", "4f", 0.3053, 0.6101, 0.6877], ["Ge", "2e", 0.6939, 0.25, 0.9498], ["P", "2e", 0.2939, 0.25, 0.7308], ["P", "4f", 0.1701, 0.0814, 0.8396], ["P", "4f", 0.1969, 0.5993, 0.279], ["P", "4f", 0.2811, 0.0834, 0.1962]], "relaxed_in": "r²SCAN", "starting_structure": "a guess, made by putting other elements into another crystal's structure, and relaxing or resizing it with learned potentials"}, "values": {"has_imaginary_modes": false, "highest_frequency_cm-1": 478, "optical_frequencies_at_gamma_cm-1": [54, 62, 65, 67, 68, 76, 79, 79, 81, 85, 87, 91, 99, 100, 101, 109, 116, 119, 126, 143, 147, 149, 150, 152, 152, 162, 174, 185, 204, 212, 212, 222, 233, 235, 236, 275, 278, 284, 294, 300, 305, 308, 315, 324, 330, 341, 351, 387, 405, 405, 409, 435, 438, 444, 444, 447, 453, 454, 455, 469, 471, 471, 474], "frequencies_at_zone_boundary_cm-1": {"q = (0, 1/2, 0)": [34, 34, 44, 44, 60, 60, 71, 71, 74, 74, 81, 81, 86, 86, 95, 95, 104, 104, 113, 113, 117, 117, 144, 144, 148, 148, 150, 150, 170, 170, 194, 194, 216, 216, 226, 226, 238, 238, 276, 276, 287, 287, 304, 304, 310, 310, 326, 326, 347, 347, 391, 391, 410, 410, 438, 438, 444, 444, 449, 449, 455, 455, 470, 470, 473, 473], "q = (0, 0, 1/2)": [39, 48, 52, 60, 65, 69, 75, 79, 81, 81, 84, 87, 90, 95, 98, 99, 101, 103, 104, 124, 125, 125, 135, 139, 145, 150, 159, 163, 169, 181, 189, 210, 212, 216, 220, 231, 238, 241, 275, 280, 284, 290, 300, 303, 306, 311, 323, 324, 341, 344, 386, 395, 405, 406, 435, 436, 441, 442, 448, 452, 455, 456, 470, 474, 475, 477], "q = (1/2, 0, 0)": [47, 51, 56, 61, 63, 65, 69, 74, 76, 77, 79, 90, 93, 94, 94, 104, 112, 113, 119, 124, 129, 130, 134, 139, 139, 151, 157, 160, 173, 176, 182, 207, 210, 213, 224, 236, 240, 244, 276, 283, 285, 289, 294, 306, 310, 310, 322, 322, 330, 343, 390, 394, 408, 409, 435, 438, 443, 443, 450, 452, 452, 456, 471, 473, 476, 478], "q = (1/2, 0, 1/2)": [50, 60, 60, 62, 67, 69, 70, 72, 80, 84, 85, 86, 87, 92, 95, 102, 109, 112, 112, 118, 120, 124, 131, 134, 139, 140, 148, 157, 170, 173, 174, 208, 214, 221, 223, 233, 244, 251, 270, 283, 287, 294, 295, 304, 310, 313, 322, 329, 333, 339, 392, 398, 418, 419, 438, 438, 443, 448, 450, 453, 453, 456, 469, 469, 474, 474], "q = (0, 1/2, 1/2)": [50, 50, 60, 60, 70, 70, 73, 73, 79, 79, 87, 87, 93, 93, 95, 95, 106, 106, 114, 114, 126, 126, 136, 136, 147, 147, 159, 159, 177, 177, 199, 199, 215, 215, 229, 229, 241, 241, 280, 280, 282, 282, 302, 302, 307, 307, 324, 324, 340, 340, 387, 387, 407, 407, 437, 437, 442, 442, 448, 448, 456, 456, 472, 472, 476, 476], "q = (1/2, 1/2, 0)": [56, 56, 61, 61, 62, 62, 68, 68, 78, 78, 82, 82, 93, 93, 108, 108, 117, 117, 121, 121, 128, 128, 134, 134, 144, 144, 158, 158, 174, 174, 194, 194, 213, 213, 230, 230, 243, 243, 280, 280, 286, 286, 301, 301, 308, 308, 321, 321, 336, 336, 390, 390, 410, 410, 436, 436, 445, 445, 451, 451, 453, 453, 471, 471, 477, 477], "q = (1/2, 1/2, 1/2)": [57, 57, 60, 60, 69, 69, 71, 71, 83, 83, 85, 85, 86, 86, 106, 106, 111, 111, 119, 119, 120, 120, 135, 135, 141, 141, 145, 145, 169, 169, 197, 197, 216, 216, 228, 228, 250, 250, 279, 279, 287, 287, 300, 300, 310, 310, 325, 325, 336, 336, 392, 392, 419, 419, 440, 440, 445, 445, 452, 452, 455, 455, 468, 468, 474, 474]}, "dispersion_cm-1": {"(ζ, 0, 0)": {"ζ = 0": [0, 0, 0, 54, 62, 65, 67, 68, 76, 79, 79, 81, 85, 87, 91, 99, 100, 101, 109, 116, 120, 126, 143, 147, 149, 150, 152, 152, 162, 174, 188, 204, 212, 212, 222, 233, 235, 236, 275, 278, 284, 294, 301, 305, 308, 315, 324, 330, 341, 352, 387, 405, 405, 409, 435, 438, 444, 444, 447, 453, 453, 455, 469, 471, 472, 474], "ζ = 1/4*": [29, 34, 58, 61, 62, 69, 72, 72, 74, 74, 78, 82, 85, 89, 90, 100, 106, 114, 117, 119, 119, 131, 134, 141, 146, 150, 154, 157, 168, 172, 185, 209, 210, 211, 221, 234, 239, 241, 277, 280, 283, 291, 300, 305, 309, 312, 322, 327, 336, 349, 387, 400, 406, 410, 436, 437, 443, 444, 448, 452, 454, 454, 471, 471, 474, 476], "ζ = 1/2": [47, 51, 56, 61, 63, 65, 69, 74, 76, 77, 79, 90, 93, 94, 94, 104, 112, 113, 119, 124, 129, 130, 134, 139, 139, 151, 157, 160, 173, 176, 182, 207, 210, 213, 224, 236, 240, 244, 276, 283, 285, 289, 294, 306, 310, 310, 322, 322, 330, 343, 390, 394, 408, 409, 435, 438, 443, 443, 450, 452, 452, 456, 471, 473, 476, 478]}, "(0, ζ, 0)": {"ζ = 0": [0, 0, 0, 54, 62, 65, 67, 68, 76, 79, 79, 81, 85, 87, 91, 99, 100, 101, 109, 116, 119, 126, 143, 147, 150, 150, 152, 152, 162, 174, 185, 205, 212, 212, 222, 234, 235, 236, 275, 278, 284, 294, 300, 305, 308, 315, 324, 330, 341, 351, 387, 405, 405, 409, 436, 438, 444, 444, 447, 453, 454, 455, 469, 471, 471, 474], "ζ = 1/4*": [17, 24, 38, 49, 57, 63, 68, 71, 75, 79, 79, 82, 85, 87, 93, 94, 100, 106, 111, 117, 118, 122, 143, 146, 149, 150, 150, 151, 165, 173, 187, 200, 214, 214, 223, 232, 236, 237, 275, 277, 284, 292, 301, 306, 307, 313, 325, 329, 343, 350, 387, 398, 409, 410, 437, 438, 444, 445, 447, 452, 454, 455, 470, 471, 472, 474], "ζ = 1/2": [34, 34, 44, 44, 60, 60, 71, 71, 74, 74, 81, 81, 86, 86, 95, 95, 104, 104, 113, 113, 117, 117, 144, 144, 148, 148, 150, 150, 170, 170, 194, 194, 216, 216, 226, 226, 238, 238, 276, 276, 287, 287, 304, 304, 310, 310, 326, 326, 347, 347, 391, 391, 410, 410, 438, 438, 444, 444, 449, 449, 455, 455, 470, 470, 473, 473]}, "(0, 0, ζ)": {"ζ = 0": [0, 0, 0, 54, 62, 65, 67, 68, 76, 79, 79, 81, 85, 87, 91, 100, 100, 101, 109, 116, 120, 126, 143, 147, 149, 150, 152, 153, 162, 174, 185, 204, 212, 212, 222, 233, 235, 236, 275, 278, 284, 294, 301, 305, 308, 315, 324, 330, 341, 352, 387, 405, 405, 409, 435, 438, 444, 444, 447, 453, 453, 455, 469, 471, 472, 474], "ζ = 1/4*": [26, 32, 55, 60, 64, 67, 73, 74, 75, 81, 83, 83, 84, 86, 95, 98, 102, 102, 105, 119, 122, 125, 141, 143, 145, 151, 156, 157, 165, 177, 187, 207, 213, 213, 219, 233, 236, 240, 276, 279, 282, 293, 301, 304, 306, 313, 323, 327, 340, 349, 386, 400, 405, 407, 435, 437, 443, 443, 448, 453, 454, 456, 469, 473, 474, 474], "ζ = 1/2": [39, 48, 52, 60, 65, 69, 75, 79, 81, 81, 84, 87, 90, 95, 98, 99, 101, 103, 104, 124, 125, 125, 135, 139, 145, 150, 159, 163, 169, 181, 189, 210, 212, 216, 220, 231, 238, 241, 275, 280, 284, 290, 300, 303, 306, 311, 323, 324, 341, 344, 386, 395, 405, 406, 435, 436, 441, 442, 448, 452, 455, 456, 470, 474, 475, 477]}}, "density_of_states": {"bin_width_cm-1": 25, "percent_of_modes": [0, 2, 10, 11, 9, 7, 5, 3, 5, 5, 1, 6, 7, 4, 0, 3, 3, 7, 9, 1]}, "mean_frequency_cm-1": 236, "mean_frequency_by_element_cm-1": {"Ag": 95, "Ge": 154, "P": 309}, "debye_temperature_of_the_mean_frequency_K": 454, "widest_gap_cm-1": 34, "branch_groups": [{"branches": 38, "range_cm-1": [0, 251], "kinetic_energy_percent": {"Ag": 46, "P": 39, "Ge": 14}}, {"branches": 12, "range_cm-1": [270, 352], "kinetic_energy_percent": {"P": 92}}, {"branches": 4, "range_cm-1": [386, 419], "kinetic_energy_percent": {"P": 99}}, {"branches": 8, "range_cm-1": [435, 457], "kinetic_energy_percent": {"P": 100}}, {"branches": 4, "range_cm-1": [468, 478], "kinetic_energy_percent": {"P": 100}}], "zero_point_energy_meV_per_atom": 44.0, "vibrational_free_energy_meV_per_atom": {"50 K": 43, "100 K": 40, "200 K": 24, "298 K": -1, "600 K": -119, "1000 K": -334}, "vibrational_entropy_J_per_K_mol_atoms": {"50 K": 3.4, "100 K": 9.7, "200 K": 20.6, "298 K": 28.8, "600 K": 45.0, "1000 K": 57.5}, "isochoric_heat_capacity_J_per_K_mol_atoms": {"50 K": 6.2, "100 K": 12.3, "200 K": 19.1, "298 K": 21.8, "600 K": 24.1, "1000 K": 24.6}, "isochoric_specific_heat_at_298_K_J_per_g_K": 0.391, "mean_on_site_force_constant_N_per_m": {"Ag": 72, "Ge": 121, "P": 202}, "rms_displacement_along_one_axis_at_298_K_Å": {"Ag": 0.11, "Ge": 0.088, "P": 0.086}, "rms_displacement_along_one_axis_at_0_K_Å": {"Ag": 0.044, "Ge": 0.043, "P": 0.048}, "rms_displacement_by_axis_at_298_K_Å": {"Ag": {"a": 0.104, "b": 0.118, "c": 0.104}, "Ge": {"a": 0.089, "b": 0.089, "c": 0.087}, "P": {"a": 0.086, "b": 0.083, "c": 0.089}}}, "ground_state": {"method": "r²SCAN", "program": "dft", "energy_above_hull_meV_per_atom": 0, "magnetic_order": "none"}, "notes_on_the_results": {"notes": ["The optical frequencies at Γ are without the shift of the longitudinal modes, which takes none above the highest.", "The zone's boundary is listed only where a wave doubles the cell. The softest mode there has 59% of its kinetic energy on Ag, 31% on P and 10% on Ge. Ag moves furthest.", "The remaining notes are on the crystal's structure and ground state.", "In r²SCAN, a gap as narrow as this crystal's is often half the real one, or less."]}, "run_times": {"this_property": ["r²SCAN single point, 164 runs: from 29 s (22 atoms, 128 k-points) to 7.2 min (44 atoms, 64 k-points) on 16 vCPUs, summing to 5.2 h.", "r²SCAN DFPT permittivity and Born charges with their ground state (22 atoms, 108 k-points, further k-points of its own for the field's response): 5.5 min on 16 vCPUs (Intel Xeon).", "phonopy, phonon spectrum and thermal properties from given force constants (22 atoms): 12 s on 4 vCPUs (Intel Xeon).", "phonopy, phonon density of states from given force constants (22 atoms): 4 s on 4 vCPUs (Intel Xeon).", "phonopy, phonon dispersion from given force constants (22 atoms): 2 s on 4 vCPUs (Intel Xeon).", "Together these used 85 vCPU-hours."]}}